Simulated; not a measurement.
{"material": "Cmcm ZrSi₂(001) on P6₃mc CdS(10-10)", "family": "metals on semiconductors and insulators", "design": {"substrate": "CdS", "film": "ZrSi2", "fit": 1}, "method": "One abrupt interface between two stoichiometric slabs in vacuum, at 0 K, with the film strained to the substrate. Indices are on the axes of each space group's standard setting. Each crystal was relaxed beforehand in r²SCAN+rVV10 in VASP. The learned potential PET-MAD ranked its faces and endings, and with D3 chose the arrangement, and but for magnetic metals and some other magnets set the film's thinning and inner displacements and each slab's far face, which DFT holds as they are. r²SCAN+rVV10 in our DFT code (PAW, 480 eV, dipole correction) relaxed up to 6 Å on each side of the interface, and the same atoms of each slab alone, for up to three pairs of endings. The values are those of the pair with the highest work of separation less the cost of its two cuts, which is the potential's less what the bare slabs gain in DFT. Band edges are those of the unstrained bulk crystals in HSE06, plus any spin–orbit shift from r²SCAN in VASP, lined up by the atoms' potentials in each slab's middle, and followed to the interface along any field there.", "check_against_measurements": {"summary": "The barriers were compared with published measurements on 249 pairs, whatever face was measured and with a pair's two barriers related by its measured gap, and were 0.45 eV off for electrons and 0.53 for holes (root mean square), with the largest misses on wide gaps. Their differences between two substrates under one metal beat predicting none, though for electrons only narrowly without the gaps of over 5 eV, but those between two metals on one substrate didn't: they were 0.44 eV off against 0.38, though 70% of those measured at 0.2 eV or more had the right sign. The works were compared with those of 62 pairs, mostly from liquid drops on ceramics or glass and then raised by 28% (the median by which the solid metals' calculated surface energies exceed their liquids' measured surface tensions), and were 0.76 J/m² too high on average, most of all on nitrides, SiC and diamond, and their differences were worse than predicting none (1.04 against 0.54 J/m²). The dipole is unchecked. Where two metals' barriers were calculated to differ by 0.65 eV or more, the measured difference was typically a third of that, so a ranking of metals is the calculation's, and may not hold in real contacts. The 25 electron barriers that were calculated at 0.6 eV or less, with 1.5 eV or more for holes, were 0.5 eV too low on average. About a fifth of the library was added after this comparison: most of its magnets, ordered alloys and semimetals, every crystal of over 24 atoms, and those with Pr, Nd or a noble gas. Eleven electron barriers with those metals, seven of them Cr's, were then 0.77 eV off, or 0.43 without Cr on BN, which was 2.2 eV too low. Three more were stopped unfinished.", "properties": {"electron barrier": {"bar": "missed, with an error in a change of substrate of 0.63 eV, against a bar of 0.40 and 1.31 for predicting no change", "least_change_taken_as_resolved": "0.65 eV"}, "hole barrier": {"bar": "missed, with an error in a change of substrate of 0.80 eV, against a bar of 0.40 and 1.71 for predicting no change", "least_change_taken_as_resolved": "0.8 eV"}}, "failed": {"a barrier's change between two metals on one substrate": "an error of 0.44 eV, against a bar of 0.40 and 0.38 for predicting no change", "work of separation": "an error in a change of 1.04 J/m², against a bar of 0.45 and 0.54 for predicting no change"}}, "known_limit": "Against measurements of liquid metals on crystals with a gap, this method's works of separation did worse than predicting no change. They are those of ideal, clean faces, and can be many times the measured ones, above all on diamond, SiC and nitrides.", "warnings": ["Nothing tests how far the two crystals would react in time, or whether this interface could be grown. Other faces, endings or oxygen contents can give very different values."], "substrate": {"formula": "CdS", "space_group": "P6_3mc", "lattice_lengths_A": [4.149, 4.149, 6.761], "face": "(10-10)", "cells_in_the_ending": 1, "outer_planes_before_relaxing": "CdS, CdS at 1.2 Å", "on_the_relaxed_bare_face": "each element's outermost atom lies at a depth of 0.0 Å for S and 0.8 Å for Cd", "hse06_gap_eV": 2.19, "r2scan_rvv10_gap_without_spin_orbit_coupling_eV": 1.59, "spin_orbit_coupling_included": true, "bare_ionisation_energy_eV": 6.74, "bare_electron_affinity_eV": 4.54}, "film": {"formula": "ZrSi2", "space_group": "Cmcm", "lattice_lengths_A": [3.682, 14.811, 3.664], "face": "(001)", "cells_in_the_ending": 1, "outer_planes_before_relaxing": "ZrSi₂, ZrSi₂ at 1.8 Å", "on_the_relaxed_bare_face": "each element's outermost atom lies at a depth of 0.0 Å for Si and 0.2 Å for Zr", "note": "The lattice lengths are the unstrained crystal's, and the bare levels the strained film's.", "bare_work_function_eV": 4.49}, "fit": "5 cells of ZrSi₂(001) on 5 of CdS(10-10), with [110] along [1-21-3], in 140.3 Å² and 225 atoms; the film is strained by +4.2% and −1.3% in the plane and −0.6% along its normal", "values": {"electron_barrier_eV": 0.36, "hole_barrier_eV": 1.83, "work_of_separation_J_per_m2": 0.97, "shortest_distance_across_A": 2.41, "interface_dipole_eV": -0.42}, "standard_errors": {}, "definitions": {"electron_barrier_eV": "The substrate's conduction edge less the Fermi level.", "hole_barrier_eV": "The Fermi level less the substrate's valence edge.", "work_of_separation_J_per_m2": "The energy to part the interface into two relaxed slabs, with the film still strained.", "shortest_distance_across_A": "The shortest distance between an atom of the substrate and one of the film.", "interface_dipole_eV": "How far joining raises the film's levels against the substrate's, from where a common vacuum level puts them."}, "search": ["the learned potential PET-MAD, with D3's dispersion, relaxed 32 placings, and has a work of separation of 1.11 J/m² for this one", "CdS ends, before relaxing and in one cell of its face, in CdS, CdS at 1.2 Å", "ZrSi₂ ends, before relaxing and in one cell of its face, in ZrSi₂, ZrSi₂ at 1.8 Å"], "other_endings": [], "bonding": "shortest distance across 2.41 Å (Si–S, the film's atom first); contacts within 1.17 times their covalent radii and 0.7 Å of both atoms' shortest: Si–S 1.4 per nm² at 2.41–2.51 Å, Si–Cd 4.3 per nm² at 2.57–2.87 Å, Zr–S 2.1 per nm² at 2.57–2.66 Å, Zr–Cd 2.1 per nm² at 3.17–3.29 Å", "structure": {"cell_A": [[4.149, 6.761, 0.0], [-16.597, 6.761, 0.0], [0.0, 0.0, 46.08]], "symbols": "Cd S Cd S Cd S Cd S Cd S Cd S Cd S Cd S Cd S Cd S Cd S Cd S Cd S Cd S Cd S Cd S Cd S Cd S Cd S Cd S Cd S Cd S Cd S Cd S Cd S Cd S Cd S Cd S Cd S Cd S Cd S Cd S Cd S Cd S Cd S Cd S Cd S Cd S Cd S Cd S Cd S Cd S Cd S Cd S Cd S Cd S Cd S Cd S Cd S Cd S Cd S Cd S Cd S Cd S Cd S Cd S Cd S Cd S Cd S Cd S Zr Si Si Zr Si Si Zr Si Si Zr Si Si Zr Si Si Zr Si Si Zr Si Si Zr Si Si Zr Si Si Zr Si Si Zr Si Si Zr Si Si Zr Si Si Zr Si Si Zr Si Si Zr Si Si Zr Si Si Zr Si Si Zr Si Si Zr Si Si Zr Si Si Zr Si Si Zr Si Si Zr Si Si Zr Si Si Zr Si Si Zr Si Si Zr Si Si Zr Si Si Zr Si Si Zr Si Si Zr Si Si Zr Si Si Zr Si Si Zr Si Si", "substrate_atoms": 120, "positions_from_the_learned_potential_A": [[-10.37, 6.3, 7.47], [-10.37, 10.78, 6.71], [-12.45, 10.13, 7.95], [-12.45, 7.54, 8.1], [-8.3, 6.71, 10.52], [-8.3, 10.94, 10.42], [-10.37, 10.14, 11.65], [-10.37, 7.6, 11.65], [-10.37, 6.76, 14.04], [-10.37, 10.98, 14.04], [-12.45, 10.14, 15.24], [-12.45, 7.6, 15.24], [-8.3, 6.76, 17.63], [-8.3, 10.98, 17.63], [-10.37, 10.14, 18.83], [-10.37, 7.6, 18.83], [-10.37, 6.76, 21.23], [-10.37, 10.98, 21.23], [-12.47, 10.04, 22.33], [-12.44, 7.49, 22.53], [-8.34, 6.59, 24.57], [-8.4, 10.74, 24.93], [-10.64, 9.86, 25.76], [-10.33, 7.29, 25.91], [-6.22, 6.3, 7.47], [-6.22, 10.78, 6.71], [-8.3, 10.13, 7.95], [-8.3, 7.54, 8.1], [-4.15, 6.71, 10.52], [-8.3, 4.18, 10.42], [-6.22, 10.14, 11.65], [-6.22, 7.6, 11.65], [-6.22, 6.76, 14.04], [-6.22, 10.98, 14.04], [-8.3, 10.14, 15.24], [-8.3, 7.6, 15.24], [-4.15, 6.76, 17.63], [-8.3, 4.22, 17.63], [-6.22, 10.14, 18.83], [-6.22, 7.6, 18.83], [-6.22, 6.76, 21.23], [-6.22, 10.98, 21.23], [-8.3, 10.17, 22.41], [-8.3, 7.63, 22.32], [-4.1, 6.85, 24.68], [-8.28, 4.08, 24.74], [-6.16, 10.07, 25.97], [-6.29, 7.5, 25.71], [-2.07, 6.3, 7.47], [-6.22, 4.02, 6.71], [-4.15, 10.13, 7.95], [-4.15, 7.54, 8.1], [0.0, 6.71, 10.52], [-4.15, 4.18, 10.42], [-6.22, 3.38, 11.65], [-2.07, 7.6, 11.65], [-2.07, 6.76, 14.04], [-6.22, 4.22, 14.04], [-8.3, 3.38, 15.24], [-4.15, 7.6, 15.24], [-0.0, 6.76, 17.63], [-4.15, 4.22, 17.63], [-6.22, 3.38, 18.83], [-2.07, 7.6, 18.83], [-2.07, 6.76, 21.23], [-6.22, 4.22, 21.23], [-4.15, 10.12, 22.32], [-4.14, 7.61, 22.33], [0.11, 7.07, 24.98], [-4.07, 4.32, 24.88], [-6.17, 3.42, 26.03], [-2.23, 7.63, 26.19], [-14.52, 6.3, 7.47], [2.07, 4.02, 6.71], [0.0, 3.36, 7.95], [0.0, 0.77, 8.1], [-12.45, 6.71, 10.52], [-12.45, 10.94, 10.42], [2.07, 3.38, 11.65], [-14.52, 7.6, 11.65], [-14.52, 6.76, 14.04], [2.07, 4.22, 14.04], [0.0, 3.38, 15.24], [0.0, 0.84, 15.24], [-12.45, 6.76, 17.63], [-12.45, 10.98, 17.63], [2.07, 3.38, 18.83], [-14.52, 7.6, 18.83], [-14.52, 6.76, 21.23], [2.07, 4.22, 21.23], [0.01, 3.46, 22.49], [0.01, 0.9, 22.39], [-12.56, 6.52, 24.92], [-12.63, 10.92, 24.72], [2.17, 3.64, 26.5], [-14.61, 7.32, 26.14], [2.08, 6.3, 7.47], [-2.07, 4.02, 6.71], [-4.15, 3.36, 7.95], [0.0, 7.54, 8.1], [-12.45, 13.47, 10.52], [0.0, 4.18, 10.42], [-2.07, 3.38, 11.65], [2.07, 7.6, 11.65], [2.07, 6.76, 14.04], [-2.07, 4.22, 14.04], [-4.15, 3.38, 15.24], [0.0, 7.6, 15.24], [-0.0, 0.0, 17.63], [-0.0, 4.22, 17.63], [-2.07, 3.38, 18.83], [2.07, 7.6, 18.83], [2.07, 6.76, 21.23], [-2.07, 4.22, 21.23], [-4.14, 3.4, 22.42], [-0.02, 7.64, 22.48], [4.12, 6.72, 24.72], [0.35, 4.55, 24.78], [-1.77, 4.01, 25.93], [-1.87, 1.41, 25.74], [-1.43, 2.07, 39.08], [2.47, 6.01, 39.37], [1.32, 2.18, 39.04], [-13.65, 10.59, 37.47], [3.33, 6.85, 37.35], [0.14, 3.62, 37.4], [-1.4, 2.08, 35.54], [2.27, 5.72, 35.56], [-15.19, 9.02, 35.52], [-13.67, 10.57, 33.74], [3.37, 6.88, 33.74], [0.13, 3.62, 33.74], [-1.41, 2.05, 31.94], [2.28, 5.72, 31.9], [-15.2, 9.01, 31.93], [-13.66, 10.56, 29.99], [3.38, 6.82, 30.1], [0.08, 3.58, 30.07], [-1.53, 1.93, 28.28], [2.48, 5.92, 28.14], [1.21, 2.17, 28.45], [-3.92, 4.77, 39.08], [-4.17, 1.96, 39.37], [-1.16, 4.89, 39.04], [0.46, 6.54, 37.47], [-3.31, 2.79, 37.35], [-2.35, 6.32, 37.4], [-3.89, 4.78, 35.54], [-0.22, 8.43, 35.56], [-1.09, 4.97, 35.52], [0.44, 6.51, 33.74], [-3.27, 2.83, 33.74], [-2.36, 6.32, 33.74], [-3.89, 4.77, 31.94], [-0.21, 8.43, 31.91], [-1.09, 4.95, 31.93], [0.46, 6.51, 30.0], [-3.28, 2.84, 30.14], [-2.39, 6.29, 30.0], [-3.98, 4.65, 28.29], [-4.27, 1.9, 28.22], [-1.2, 4.85, 28.44], [-6.41, 7.47, 39.08], [-6.66, 4.66, 39.37], [-3.65, 7.59, 39.04], [-2.03, 9.24, 37.47], [-5.8, 5.5, 37.35], [-4.84, 9.03, 37.4], [-6.38, 7.48, 35.54], [-6.86, 4.37, 35.56], [-3.58, 7.67, 35.52], [-2.05, 9.21, 33.74], [-5.76, 5.53, 33.74], [-4.85, 9.03, 33.74], [-6.38, 7.49, 31.93], [-6.83, 4.42, 31.9], [-3.57, 7.66, 31.92], [-2.05, 9.25, 30.09], [-5.7, 5.57, 30.1], [-4.84, 9.05, 30.07], [-6.43, 7.53, 28.26], [-6.75, 4.66, 28.24], [-3.53, 7.57, 28.26], [-8.9, 10.18, 39.08], [-9.15, 7.37, 39.37], [-6.14, 10.29, 39.04], [-8.67, 5.18, 37.47], [-8.29, 8.2, 37.35], [-11.48, 4.97, 37.4], [-8.87, 10.19, 35.54], [-9.35, 7.08, 35.56], [-6.07, 10.38, 35.52], [-8.69, 5.16, 33.74], [-8.25, 8.24, 33.74], [-11.49, 4.97, 33.74], [-8.87, 10.18, 31.96], [-9.32, 7.12, 31.92], [-6.04, 10.37, 31.93], [-8.66, 5.27, 30.05], [-8.25, 8.27, 30.13], [-11.48, 4.97, 30.15], [-8.83, 10.21, 28.39], [-9.3, 7.4, 28.03], [-6.09, 10.4, 28.53], [-11.39, 12.88, 39.08], [-11.64, 10.07, 39.37], [-12.78, 6.24, 39.04], [-11.16, 7.89, 37.47], [-10.78, 10.91, 37.35], [-13.97, 7.68, 37.4], [-11.36, 12.89, 35.54], [-11.84, 9.78, 35.56], [-12.7, 6.32, 35.52], [-11.18, 7.86, 33.74], [-10.74, 10.94, 33.74], [-13.98, 7.68, 33.74], [-11.36, 12.89, 31.94], [-11.83, 9.82, 31.9], [-12.72, 6.32, 31.97], [-11.14, 7.89, 30.07], [-10.68, 10.98, 30.14], [-13.98, 7.65, 30.04], [-11.33, 12.86, 28.26], [-11.58, 9.97, 28.24], [-12.69, 6.24, 28.47]], "relaxed_positions_A": [[-10.37, 6.3, 7.47], [-10.37, 10.78, 6.71], [-12.45, 10.13, 7.95], [-12.45, 7.54, 8.1], [-8.3, 6.71, 10.52], [-8.3, 10.94, 10.42], [-10.37, 10.14, 11.65], [-10.37, 7.6, 11.65], [-10.37, 6.76, 14.04], [-10.37, 10.98, 14.04], [-12.45, 10.14, 15.24], [-12.45, 7.6, 15.24], [-8.3, 6.76, 17.63], [-8.3, 10.98, 17.63], [-10.37, 10.14, 18.83], [-10.37, 7.6, 18.83], [-10.37, 6.76, 21.23], [-10.37, 10.98, 21.23], [-12.47, 10.06, 22.37], [-12.44, 7.52, 22.5], [-8.36, 6.63, 24.61], [-8.4, 10.8, 24.89], [-10.64, 10.04, 25.83], [-10.33, 7.43, 25.91], [-6.22, 6.3, 7.47], [-6.22, 10.78, 6.71], [-8.3, 10.13, 7.95], [-8.3, 7.54, 8.1], [-4.15, 6.71, 10.52], [-8.3, 4.18, 10.42], [-6.22, 10.14, 11.65], [-6.22, 7.6, 11.65], [-6.22, 6.76, 14.04], [-6.22, 10.98, 14.04], [-8.3, 10.14, 15.24], [-8.3, 7.6, 15.24], [-4.15, 6.76, 17.63], [-8.3, 4.22, 17.63], [-6.22, 10.14, 18.83], [-6.22, 7.6, 18.83], [-6.22, 6.76, 21.23], [-6.22, 10.98, 21.23], [-8.3, 10.16, 22.42], [-8.3, 7.63, 22.31], [-4.1, 6.88, 24.69], [-8.34, 4.11, 24.74], [-6.23, 10.07, 26.01], [-6.28, 7.5, 25.71], [-2.07, 6.3, 7.47], [-6.22, 4.02, 6.71], [-4.15, 10.13, 7.95], [-4.15, 7.54, 8.1], [0.0, 6.71, 10.52], [-4.15, 4.18, 10.42], [-6.22, 3.38, 11.65], [-2.07, 7.6, 11.65], [-2.07, 6.76, 14.04], [-6.22, 4.22, 14.04], [-8.3, 3.38, 15.24], [-4.15, 7.6, 15.24], [0.0, 6.76, 17.63], [-4.15, 4.22, 17.63], [-6.22, 3.38, 18.83], [-2.07, 7.6, 18.83], [-2.07, 6.76, 21.23], [-6.22, 4.22, 21.23], [-4.15, 10.13, 22.35], [-4.14, 7.62, 22.32], [0.11, 7.06, 24.97], [-4.1, 4.34, 24.87], [-6.21, 3.48, 26.01], [-2.23, 7.66, 26.19], [-14.52, 6.3, 7.47], [2.07, 4.02, 6.71], [0.0, 3.36, 7.95], [0.0, 0.77, 8.1], [-12.45, 6.71, 10.52], [-12.45, 10.94, 10.42], [2.07, 3.38, 11.65], [-14.52, 7.6, 11.65], [-14.52, 6.76, 14.04], [2.07, 4.22, 14.04], [0.0, 3.38, 15.24], [0.0, 0.84, 15.24], [-12.45, 6.76, 17.63], [-12.45, 10.98, 17.63], [2.07, 3.38, 18.83], [-14.52, 7.6, 18.83], [-14.52, 6.76, 21.23], [2.07, 4.22, 21.23], [0.01, 3.45, 22.49], [0.01, 0.9, 22.37], [-12.53, 6.58, 24.91], [-12.68, 10.96, 24.73], [2.1, 3.58, 26.5], [-14.61, 7.34, 26.1], [2.08, 6.3, 7.47], [-2.07, 4.02, 6.71], [-4.15, 3.36, 7.95], [0.0, 7.54, 8.1], [-12.45, 13.47, 10.52], [0.0, 4.18, 10.42], [-2.07, 3.38, 11.65], [2.07, 7.6, 11.65], [2.07, 6.76, 14.04], [-2.07, 4.22, 14.04], [-4.15, 3.38, 15.24], [0.0, 7.6, 15.24], [0.0, 0.0, 17.63], [0.0, 4.22, 17.63], [-2.07, 3.38, 18.83], [2.07, 7.6, 18.83], [2.07, 6.76, 21.23], [-2.07, 4.22, 21.23], [-4.14, 3.4, 22.44], [-0.02, 7.64, 22.46], [4.09, 6.76, 24.73], [0.33, 4.54, 24.77], [-1.8, 4.05, 25.96], [-1.9, 1.45, 25.72], [-1.42, 2.04, 39.13], [2.48, 5.99, 39.41], [1.34, 2.16, 39.09], [-13.64, 10.57, 37.52], [3.34, 6.83, 37.4], [0.15, 3.6, 37.45], [-1.39, 2.05, 35.59], [2.28, 5.7, 35.61], [-15.18, 9.0, 35.57], [-13.66, 10.54, 33.79], [3.38, 6.86, 33.79], [0.14, 3.6, 33.79], [-1.4, 2.02, 31.98], [2.31, 5.73, 31.94], [-15.19, 8.99, 31.96], [-13.64, 10.56, 30.03], [3.36, 6.78, 30.11], [0.1, 3.57, 30.12], [-1.52, 1.92, 28.28], [2.46, 5.9, 28.15], [1.2, 2.17, 28.5], [-3.91, 4.75, 39.13], [-4.16, 1.93, 39.41], [-1.15, 4.86, 39.09], [0.47, 6.51, 37.52], [-3.3, 2.77, 37.4], [-2.34, 6.3, 37.45], [-3.88, 4.76, 35.59], [-0.21, 8.41, 35.61], [-1.07, 4.94, 35.57], [0.45, 6.49, 33.79], [-3.26, 2.8, 33.79], [-2.35, 6.3, 33.79], [-3.89, 4.75, 31.96], [-0.17, 8.43, 31.95], [-1.09, 4.94, 31.95], [0.47, 6.5, 30.04], [-3.25, 2.8, 30.17], [-2.35, 6.29, 30.04], [-3.96, 4.63, 28.37], [-4.27, 1.87, 28.27], [-1.19, 4.82, 28.46], [-6.4, 7.45, 39.13], [-6.65, 4.64, 39.41], [-3.64, 7.57, 39.09], [-2.02, 9.22, 37.52], [-5.78, 5.48, 37.4], [-4.83, 9.01, 37.45], [-6.37, 7.46, 35.59], [-6.85, 4.35, 35.61], [-3.56, 7.65, 35.57], [-2.04, 9.19, 33.79], [-5.75, 5.51, 33.79], [-4.84, 9.01, 33.79], [-6.37, 7.46, 31.97], [-6.81, 4.42, 31.95], [-3.57, 7.64, 31.94], [-2.03, 9.23, 30.14], [-5.73, 5.53, 30.13], [-4.81, 9.03, 30.11], [-6.44, 7.49, 28.28], [-6.77, 4.61, 28.27], [-3.54, 7.59, 28.33], [-8.88, 10.16, 39.13], [-9.14, 7.34, 39.41], [-6.13, 10.27, 39.09], [-8.66, 5.16, 37.52], [-8.27, 8.18, 37.4], [-11.47, 4.95, 37.45], [-8.86, 10.17, 35.59], [-9.34, 7.05, 35.61], [-6.05, 10.35, 35.57], [-8.68, 5.13, 33.79], [-8.24, 8.21, 33.79], [-11.48, 4.95, 33.79], [-8.86, 10.15, 31.99], [-9.29, 7.12, 31.96], [-6.04, 10.34, 31.95], [-8.65, 5.24, 30.08], [-8.25, 8.2, 30.15], [-11.44, 4.95, 30.18], [-8.82, 10.16, 28.45], [-9.26, 7.37, 28.07], [-6.08, 10.36, 28.56], [-11.37, 12.86, 39.13], [-11.62, 10.05, 39.41], [-12.77, 6.22, 39.09], [-11.15, 7.87, 37.52], [-10.76, 10.88, 37.4], [-13.96, 7.65, 37.45], [-11.35, 12.87, 35.59], [-11.83, 9.76, 35.61], [-12.69, 6.3, 35.57], [-11.17, 7.84, 33.79], [-10.73, 10.92, 33.79], [-13.97, 7.65, 33.79], [-11.36, 12.87, 31.97], [-11.79, 9.82, 31.93], [-12.71, 6.3, 31.98], [-11.13, 7.89, 30.1], [-10.66, 10.98, 30.17], [-13.95, 7.66, 30.05], [-11.32, 12.85, 28.29], [-11.6, 9.95, 28.29], [-12.67, 6.2, 28.51]], "largest_force_eV_per_A": 0.024}, "run_times": ["structure search with the learned potential PET-MAD and D3 (225 atoms): 471 s on 16 vCPUs (AMD EPYC).", "r²SCAN+rVV10 potentials and edges of a bulk crystal in our DFT code (4 atoms): 5 s on 16 vCPUs (Intel Xeon).", "HSE06 band edges of a bulk crystal in our DFT code (4 atoms): 23 s on 16 vCPUs (Intel Xeon).", "r²SCAN+rVV10 relaxation of a slab in our DFT code, 3 runs (105 to 225 atoms): 113 to 781 s each on 16 vCPUs (AMD EPYC, Intel Xeon).", "r²SCAN+rVV10 single point of a slab in our DFT code (225 atoms): 623 s on 60 vCPUs (Intel Xeon).", "r²SCAN+rVV10 single point of a slab in our DFT code, 2 runs (105 to 120 atoms): 26 to 164 s each on 16 vCPUs (AMD EPYC)."]}